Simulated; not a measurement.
{"formula": "MnHf3Se6", "space_group": "R-3", "property": "Bader charges", "method": {"name": "r²SCAN, with Bader's analysis of the density", "program": "our DFT code", "known_error": "In our tests on over 100 crystals, our DFT code's and VASP's mean charges of an element differed by 0.01 e in the median, and by about 0.3 e at most, in perchlorates, where our DFT code's match a calculation with all the electrons."}, "notes": ["A Bader charge is not an oxidation state: in a salt it's usually smaller, and in an alloy it also counts how the atoms share the space.", "Our own script averages the atoms' charges, and gives any maximum of the density on a bond between two like atoms of a non-metal or metalloid to those atoms.", "Electrons between the atoms, as in an electride, count as an atom's unless the density has a maximum there.", "The values leave out spin–orbit coupling.", "The remaining notes are on the crystal's structure and ground state.", "Without a U, r²SCAN can turn an insulating sulfide or selenide with moments into a metal, as r²SCAN did GaV₄S₈ in our tests, though most such metals had no gap in HSE06 either.", "r²SCAN can give a metal moments that are too large, or that the real one lacks, and can choose the wrong order."], "structure": {"cell": {"a": 6.474, "c": 18.951}, "sites": [["Mn", "3a", 0, 0, 0], ["Hf", "3b", 0, 0, 0.5], ["Hf", "6c", 0, 0, 0.1664], ["Se", "18f", -0.0007, 0.3357, 0.9179]], "relaxed_in": "r²SCAN", "starting_structure": "a guess, made by putting other elements into a known structure and scaling its cell"}, "values": {"mean_charges_e": {"Mn": 1.06, "Hf": 1.94, "Se": -1.14}, "mean_basin_volumes_Å3": {"Mn": 12.3, "Hf": 13.5, "Se": 29.4}}, "ground_state": {"method": "r²SCAN", "program": "our DFT code", "energy_above_hull_meV_per_atom": 8, "magnetic_order": "antiferromagnetic"}, "run_times": {"this_property": ["Our DFT code, r²SCAN single point with Bader charges (20 atoms, 256 k-points, spin-polarised): 4.6 min on 16 vCPUs (Intel Xeon)."]}}